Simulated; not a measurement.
{"material": "Pna2₁ ZnCl₂(010) on Fm-3m PbS(110)", "family": "junctions of semiconductors and insulators", "design": {"substrate": "PbS", "film": "ZnCl2", "fit": 1}, "method": "One abrupt interface between two stoichiometric slabs in vacuum, at 0 K, with the film strained to the substrate. Indices are on the axes of each space group's standard setting. Each crystal was relaxed beforehand in r²SCAN+rVV10 in VASP. The learned potential PET-MAD ranked its faces and endings, and with D3 chose the arrangement, and but for magnetic metals and some other magnets set the film's thinning and inner displacements and each slab's far face, which DFT holds as they are. r²SCAN+rVV10 in our DFT code (PAW, 480 eV, dipole correction) relaxed up to 6 Å on each side of the interface, and the same atoms of each slab alone, for up to three pairs of endings. The values are those of the pair with the highest work of separation less the cost of its two cuts, which is the potential's less what the bare slabs gain in DFT. Band edges are those of the unstrained bulk crystals in HSE06, plus any spin–orbit shift, lined up by the atoms' potentials in each slab's middle, and followed to the interface along any field there. The spin–orbit shifts of PbS are HSE06's own, on that build. They're how far the whole zone's edges move, against the mean potential, when the coupling is turned on. The spin–orbit shifts of ZnCl₂ are from r²SCAN in VASP.", "check_against_measurements": {"summary": "The valence offsets were compared with published measurements on 103 pairs, whatever face was measured, and the conduction offsets on 40, many of them derived from measured gaps. They were 0.91 and 0.93 eV off (root mean square). Half of the valence offsets were within 0.38 eV, but 19 missed by over 1 eV, and the worst by 3.9 eV. Sorted afterwards, those with a face that is said to be made neutral by a partly filled plane, or with a warning of a field, did no better than predicting no change, and those with a gap of over 6 eV were about 1.2 eV off. The work and the dipole are unchecked. About a fifth of the library was added after this comparison: most of its magnets, ordered alloys and semimetals, every crystal of over 24 atoms, and those with Pr, Nd or a noble gas.", "properties": {"valence offset": {"bar": "missed, with a mean error in a change of 0.92 eV, against a bar of 0.35 and 1.76 for predicting no change", "least_change_taken_as_resolved": "0.95 eV"}, "conduction offset": {"bar": "missed, with a mean error in a change of 0.70 eV, against a bar of 0.35 and 1.42 for predicting no change", "least_change_taken_as_resolved": "0.95 eV"}}}, "known_limit": "Our DFT code often warns that a k-mesh, which is shifted off Γ, lacks the crystal's symmetry. For 107 bulk crystals with that warning, the HSE06 gaps were within 0.1 eV of VASP's. Its effect on the slabs is untested.", "warnings": ["Nothing tests how far the two crystals would react in time, or whether this interface could be grown. Other faces, endings or oxygen contents can give very different values."], "caution": "Some of these results are doubtful; see the notes after them.", "substrate": {"formula": "PbS", "space_group": "Fm-3m", "lattice_lengths_A": [5.944, 5.944, 5.944], "face": "(110)", "cells_in_the_ending": 1, "outer_planes_before_relaxing": "PbS, PbS at 2.1 Å", "on_the_relaxed_bare_face": "each element's outermost atom lies at a depth of 0.0 Å for Pb and 0.1 Å for S", "hse06_gap_eV": 0.3, "r2scan_rvv10_gap_without_spin_orbit_coupling_eV": 0.59, "spin_orbit_coupling_included": true, "bare_ionisation_energy_eV": 4.57, "bare_electron_affinity_eV": 4.27}, "film": {"formula": "ZnCl2", "space_group": "Pna2_1", "lattice_lengths_A": [6.367, 7.531, 6.056], "face": "(010)", "cells_in_the_ending": 1, "outer_planes_before_relaxing": "ZnCl₂, ZnCl₂ at 1.9 Å", "on_the_relaxed_bare_face": "each element's outermost atom lies at a depth of 0.0 Å for Cl and 0.9 Å for Zn", "note": "The lattice lengths are the unstrained crystal's, and the bare levels the strained film's.", "hse06_gap_eV": 5.57, "r2scan_rvv10_gap_without_spin_orbit_coupling_eV": 4.61, "spin_orbit_coupling_included": true, "bare_ionisation_energy_eV": 9.13, "bare_electron_affinity_eV": 3.57}, "fit": "2 cells of ZnCl₂(010) on 3 of PbS(110), with [001] along [001], in 75.0 Å² and 126 atoms; the film is strained by −1.0% and −1.8% in the plane and +1.8% along its normal", "values": {"valence_offset_eV": -2.6, "conduction_offset_eV": 2.66, "work_of_separation_J_per_m2": 0.64, "shortest_distance_across_A": 2.27, "interface_dipole_eV": 1.96, "alignment": "straddling (type I), with the lower conduction edge in PbS and the higher valence edge in PbS"}, "standard_errors": {}, "definitions": {"valence_offset_eV": "The film's valence edge less the substrate's.", "conduction_offset_eV": "The film's conduction edge less the substrate's.", "work_of_separation_J_per_m2": "The energy to part the interface into two relaxed slabs, with the film still strained.", "shortest_distance_across_A": "The shortest distance between an atom of the substrate and one of the film.", "interface_dipole_eV": "How far joining raises the film's levels against the substrate's, from where a common vacuum level puts them."}, "search": ["the learned potential PET-MAD, with D3's dispersion, relaxed 32 placings of 2 pairs of endings, and has a work of separation of 0.65 J/m² for this one", "PbS ends, before relaxing and in one cell of its face, in PbS, PbS at 2.1 Å", "ZnCl₂ ends, before relaxing and in one cell of its face, in ZnCl₂, ZnCl₂ at 1.9 Å"], "other_endings": ["in the same DFT with ZnCl₂ ending in another arrangement of the same planes, which ranks 0.10 J/m² behind: valence offset −2.67 eV, conduction offset +2.60 eV, dipole +1.86 eV and work of separation 0.53 J/m², with a bare ionisation energy of 9.10 eV for ZnCl₂ and Zn–S nearest across (its joined cell's furthest atom, of Cl, moved 1.89 Å; less sure, for a rearranged joined cell)"], "bonding": "shortest distance across 2.27 Å (Zn–S, the film's atom first); contacts within 1.17 times their covalent radii and 0.7 Å of both atoms' shortest: Zn–S 2.7 per nm² at 2.27–2.29 Å, Cl–Pb 2.7 per nm² at 2.86–2.87 Å", "structure": {"cell_A": [[0.0, 5.944, 0.0], [-12.61, 0.0, 0.0], [0.0, 0.0, 56.0]], "symbols": "Pb S Pb S Pb S Pb S Pb S Pb S Pb S Pb S Pb S Pb S Pb S Pb S Pb S Pb S Pb S Pb S Pb S Pb S Pb S Pb S Pb S Pb S Pb S Pb S Pb S Pb S Pb S Pb S Pb S Pb S Pb S Pb S Pb S Zn Cl Cl Cl Cl Zn Zn Cl Cl Cl Cl Zn Zn Cl Cl Cl Cl Zn Zn Cl Cl Cl Cl Zn Zn Cl Cl Cl Cl Zn Zn Cl Cl Cl Cl Zn Zn Cl Cl Cl Cl Zn Zn Cl Cl Cl Cl Zn Zn Cl Cl Cl Cl Zn Zn Cl Cl Cl Cl Zn", "substrate_atoms": 66, "positions_from_the_learned_potential_A": [[-8.41, 0.22, 7.29], [-8.41, 2.88, 7.36], [-6.31, 3.02, 9.21], [-6.3, 0.03, 9.14], [-8.41, 0.08, 11.51], [-8.4, 2.87, 11.54], [-6.3, 2.97, 13.53], [-6.3, 0.0, 13.53], [-8.41, 0.0, 15.63], [-8.41, 2.97, 15.63], [-6.3, 2.97, 17.73], [-6.3, 0.0, 17.73], [-8.41, 0.0, 19.84], [-8.41, 2.97, 19.84], [-6.3, 2.97, 21.94], [-6.3, 0.0, 21.94], [-8.37, 0.02, 24.03], [-8.24, 2.95, 24.07], [-6.3, 3.0, 26.11], [-6.28, 5.86, 26.04], [-8.39, 0.0, 28.09], [-8.7, 3.22, 28.13], [-4.2, 0.22, 7.29], [-4.21, 2.88, 7.36], [-2.1, 3.02, 9.21], [-2.1, 0.03, 9.14], [-4.2, 0.08, 11.51], [-4.2, 2.87, 11.54], [-2.1, 2.97, 13.53], [-2.1, 0.0, 13.53], [-4.2, 0.0, 15.63], [-4.2, 2.97, 15.63], [-2.1, 2.97, 17.73], [-2.1, 0.0, 17.73], [-4.2, 0.0, 19.84], [-4.2, 2.97, 19.84], [-2.1, 2.97, 21.94], [-2.1, 0.0, 21.94], [-4.21, 0.03, 24.05], [-4.3, 2.94, 24.02], [-2.06, 3.09, 26.34], [-2.15, 0.16, 26.44], [-4.2, 0.09, 28.3], [-3.88, 3.33, 28.51], [-12.61, 0.22, 7.29], [-0.0, 2.88, 7.36], [-10.51, 3.02, 9.21], [-10.51, 0.03, 9.14], [-0.0, 0.08, 11.51], [-12.61, 2.87, 11.54], [-10.51, 2.97, 13.53], [-10.51, 0.0, 13.53], [0.0, 0.0, 15.63], [0.0, 2.97, 15.63], [-10.51, 2.97, 17.73], [-10.51, 0.0, 17.73], [0.0, 0.0, 19.84], [0.0, 2.97, 19.84], [-10.51, 2.97, 21.94], [-10.51, 0.0, 21.94], [-0.01, 0.07, 23.98], [-0.05, 2.87, 23.88], [-10.63, 3.04, 26.15], [-10.48, 0.12, 26.3], [-12.59, 0.27, 28.44], [-12.56, 2.96, 28.0], [-11.93, 2.33, 47.82], [-0.1, 0.6, 48.71], [-10.01, 3.44, 48.12], [-0.46, 3.55, 46.29], [-2.84, 0.52, 46.22], [-2.58, 2.79, 46.24], [-10.06, 5.76, 44.28], [-9.92, 3.48, 44.33], [-12.21, 0.54, 44.24], [-2.76, 0.53, 42.37], [-0.53, 3.48, 42.34], [-0.62, 5.75, 42.35], [-12.15, 2.78, 40.43], [-12.25, 0.5, 40.43], [-10.01, 3.5, 40.41], [-0.55, 3.51, 38.53], [-2.79, 0.5, 38.51], [-2.69, 2.77, 38.51], [-10.07, 5.74, 36.6], [-9.99, 3.47, 36.6], [-12.21, 0.53, 36.58], [-2.79, 0.51, 34.67], [-0.4, 3.52, 34.69], [-0.63, 5.79, 34.69], [-12.12, 2.86, 32.72], [-12.25, 0.6, 32.79], [-10.02, 3.61, 32.25], [-0.72, 3.78, 31.02], [-2.38, 0.63, 30.4], [-2.8, 2.92, 30.48], [-5.62, 2.33, 47.82], [-6.41, 0.6, 48.71], [-3.7, 3.44, 48.12], [-6.77, 3.55, 46.29], [-9.14, 0.52, 46.22], [-8.88, 2.79, 46.24], [-3.76, 5.76, 44.28], [-3.62, 3.48, 44.33], [-5.91, 0.54, 44.24], [-9.06, 0.53, 42.37], [-6.83, 3.48, 42.34], [-6.92, 5.75, 42.35], [-5.85, 2.78, 40.43], [-5.94, 0.5, 40.43], [-3.7, 3.5, 40.41], [-6.86, 3.51, 38.53], [-9.09, 0.5, 38.51], [-9.0, 2.77, 38.51], [-3.77, 5.74, 36.6], [-3.68, 3.47, 36.6], [-5.91, 0.53, 36.58], [-9.06, 0.47, 34.66], [-6.84, 3.39, 34.66], [-6.92, 5.67, 34.71], [-5.83, 2.65, 32.78], [-5.94, 0.37, 32.76], [-3.72, 3.4, 32.52], [-6.83, 3.21, 30.82], [-10.04, 0.64, 30.31], [-9.09, 2.75, 30.36]], "relaxed_positions_A": [[-8.41, 0.22, 7.29], [-8.41, 2.88, 7.36], [-6.31, 3.02, 9.21], [-6.3, 0.03, 9.14], [-8.41, 0.08, 11.51], [-8.4, 2.87, 11.54], [-6.3, 2.97, 13.53], [-6.3, 0.0, 13.53], [-8.41, 0.0, 15.63], [-8.41, 2.97, 15.63], [-6.3, 2.97, 17.73], [-6.3, 0.0, 17.73], [-8.41, 0.0, 19.84], [-8.41, 2.97, 19.84], [-6.3, 2.97, 21.94], [-6.3, 0.0, 21.94], [-8.37, 0.02, 24.02], [-8.25, 2.93, 24.07], [-6.29, 2.98, 26.08], [-6.27, 5.86, 26.04], [-8.37, 0.01, 28.08], [-8.69, 3.22, 28.14], [-4.2, 0.22, 7.29], [-4.21, 2.88, 7.36], [-2.1, 3.02, 9.21], [-2.1, 0.03, 9.14], [-4.2, 0.08, 11.51], [-4.2, 2.87, 11.54], [-2.1, 2.97, 13.53], [-2.1, 0.0, 13.53], [-4.2, 0.0, 15.63], [-4.2, 2.97, 15.63], [-2.1, 2.97, 17.73], [-2.1, 0.0, 17.73], [-4.2, 0.0, 19.84], [-4.2, 2.97, 19.84], [-2.1, 2.97, 21.94], [-2.1, 0.0, 21.94], [-4.2, 0.03, 24.03], [-4.29, 2.93, 24.03], [-2.06, 3.09, 26.34], [-2.15, 0.16, 26.42], [-4.21, 0.09, 28.28], [-3.89, 3.32, 28.51], [-12.61, 0.22, 7.29], [-0.0, 2.88, 7.36], [-10.51, 3.02, 9.21], [-10.51, 0.03, 9.14], [-0.0, 0.08, 11.51], [-12.61, 2.87, 11.54], [-10.51, 2.97, 13.53], [-10.51, 0.0, 13.53], [0.0, 0.0, 15.63], [0.0, 2.97, 15.63], [-10.51, 2.97, 17.73], [-10.51, 0.0, 17.73], [0.0, 0.0, 19.84], [0.0, 2.97, 19.84], [-10.51, 2.97, 21.94], [-10.51, 0.0, 21.94], [-0.01, 0.08, 23.98], [-0.05, 2.9, 23.89], [-10.63, 3.05, 26.14], [-10.48, 0.12, 26.3], [-12.58, 0.26, 28.41], [-12.56, 2.96, 28.01], [-11.93, 2.32, 47.8], [-0.1, 0.58, 48.69], [-10.01, 3.42, 48.09], [-0.46, 3.53, 46.26], [-2.84, 0.5, 46.2], [-2.58, 2.78, 46.21], [-10.06, 5.74, 44.25], [-9.92, 3.47, 44.3], [-12.21, 0.52, 44.22], [-2.76, 0.52, 42.35], [-0.53, 3.46, 42.32], [-0.62, 5.73, 42.33], [-12.15, 2.76, 40.4], [-12.25, 0.49, 40.41], [-10.01, 3.49, 40.39], [-0.55, 3.49, 38.51], [-2.79, 0.48, 38.49], [-2.69, 2.75, 38.49], [-10.07, 5.73, 36.57], [-9.99, 3.46, 36.58], [-12.21, 0.52, 36.55], [-2.79, 0.51, 34.67], [-0.4, 3.51, 34.69], [-0.64, 5.77, 34.66], [-12.13, 2.86, 32.7], [-12.23, 0.6, 32.8], [-10.02, 3.61, 32.26], [-0.73, 3.79, 31.04], [-2.38, 0.63, 30.41], [-2.81, 2.91, 30.47], [-5.62, 2.32, 47.8], [-6.41, 0.58, 48.69], [-3.7, 3.42, 48.09], [-6.77, 3.53, 46.26], [-9.14, 0.5, 46.2], [-8.88, 2.78, 46.21], [-3.76, 5.74, 44.25], [-3.62, 3.47, 44.3], [-5.91, 0.52, 44.22], [-9.06, 0.52, 42.35], [-6.83, 3.46, 42.32], [-6.92, 5.73, 42.33], [-5.85, 2.76, 40.4], [-5.94, 0.49, 40.41], [-3.7, 3.49, 40.39], [-6.86, 3.49, 38.51], [-9.09, 0.48, 38.49], [-9.0, 2.75, 38.49], [-3.77, 5.73, 36.57], [-3.68, 3.46, 36.58], [-5.91, 0.52, 36.55], [-9.06, 0.48, 34.66], [-6.83, 3.39, 34.67], [-6.92, 5.66, 34.68], [-5.84, 2.66, 32.77], [-5.93, 0.37, 32.75], [-3.72, 3.39, 32.54], [-6.85, 3.22, 30.84], [-10.05, 0.65, 30.32], [-9.12, 2.76, 30.34]], "largest_force_eV_per_A": 0.053}, "notes_on_the_results": {"warnings": ["Spin–orbit coupling may close or invert PbS's gap, so its edges may be out by a few tenths of an eV.", "The comparison with measurements had no search of the whole zone, and took every spin–orbit shift from r²SCAN, so it doesn't test how the edges of PbS are found here."]}, "run_times": ["structure search with the learned potential PET-MAD and D3 (126 atoms): 221 s on 16 vCPUs (Intel Xeon).", "r²SCAN+rVV10 potentials and edges of a bulk crystal in our DFT code, 2 runs (2 to 12 atoms): 5 to 7 s each on 16 vCPUs (AMD EPYC).", "HSE06 band edges of a bulk crystal in our DFT code, 2 runs (2 to 12 atoms): 8 to 11 s each on 16 vCPUs (AMD EPYC).", "r²SCAN+rVV10 relaxation of a slab in our DFT code, 5 runs (60 to 126 atoms): 47 to 452 s each on 16 vCPUs (AMD EPYC, Intel Xeon).", "r²SCAN+rVV10 single point of a slab in our DFT code, 5 runs (60 to 126 atoms): 45 to 212 s each on 16 vCPUs (AMD EPYC, Intel Xeon).", "HSE06 band edges of PbS, at listed points and over the zone, in our DFT code (2 atoms): 9 s on 16 vCPUs (AMD EPYC).", "HSE06 band edges of PbS over the zone, without and with spin–orbit coupling, each started from r²SCAN, in our DFT code (2 atoms): 54 s on 16 vCPUs (Intel Xeon).", "HSE06 band edges of ZnCl₂, at listed points and over the zone, in our DFT code (12 atoms): 23 s on 16 vCPUs (Intel Xeon)."]}